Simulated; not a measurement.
{"formula": "Ba2Zn6In", "space_group": "P-3m1", "property": "plasma frequency and Fermi velocity", "method": {"name": "r²SCAN", "program": "The DFT code and BoltzTraP2 26.3.1", "known_error": "In our tests on 28 metals, its plasma frequencies missed the measured ones by 13% in the median and were mostly too high, most of all in the magnets Fe and FeSn, at 1.7 and 2.6 times the measured."}, "notes": ["BoltzTraP2 interpolated the bands from 839 irreducible k-points. The sums over the Fermi surface are at 300 K, without spin–orbit coupling. The plasma frequency is Drude's, unscreened. All electrons are taken to have one mean free path λ, which isn't calculated. Correlations that make electrons heavier are left out."], "values": {"plasma_frequency_eV": 4.34, "rms_fermi_velocity_1e5_m_per_s": 5.87, "resistivity_times_mean_free_path_1e-16_ohm_m2": 17.2, "lowest_plasma_frequency_eV": 3.99, "highest_plasma_frequency_eV": 4.51, "resistivity_times_mean_free_path_along_best_axis_1e-16_ohm_m2": 16.3, "resistivity_times_mean_free_path_along_worst_axis_1e-16_ohm_m2": 19.4}, "structure": {"cell": {"a": 6.163, "c": 6.301}, "sites": [["Ba", "2d", "1/3", "2/3", 0.1535], ["Zn", "6i", 0.1808, 0.8192, 0.6392], ["In", "1a", 0, 0, 0]], "relaxed_in": "r²SCAN", "starting_structure": "a guess, made by putting other elements into a known structure and scaling its cell"}, "ground_state": {"method": "r²SCAN", "program": "dft", "energy_above_hull_meV_per_atom": 122, "magnetic_order": "none"}, "notes_on_the_results": {"notes": ["The plasma frequency is 4.51 eV in the ab plane and 3.99 along c, with a root mean square of 4.34. On their own k-mesh, these sums have 0.48 states per eV and atom at the Fermi level.", "The resistivity times λ is 16.3 × 10⁻¹⁶ Ω m² in the ab plane and 19.4 along c, with a harmonic mean of 17.2."]}, "run_times": {"this_property": ["r²SCAN single point with band energies (9 atoms, 336 k-points, bands at 62 k-points): 18 s on 4 vCPUs (AMD EPYC).", "r²SCAN single point with band energies, 6 runs (9 atoms, 336 k-points): from 10 s (bands at 126 k-points) to 21 s (bands at 839 k-points) on 16 vCPUs (AMD EPYC), summing to 86 s.", "BoltzTraP2, band interpolation and Boltzmann transport, 4 runs (9 atoms, 7 bands): from 5 s (62 irreducible k-points) to 10 s (839 irreducible k-points) on 4 vCPUs (AMD EPYC), summing to 30 s.", "Together these used 26 vCPU-minutes."]}}